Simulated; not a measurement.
{"series": "Ni clusters on monolayer h-BN", "what_changes": "the number of atoms", "about": "These values are gathered from the members' own records, and the series may have further members that aren't given here. A pair of members is compared in the methods that have both. The methods disagree on it if two put it in opposite orders, each by more than any stated margin, and it's otherwise too close to tell if one is within that margin. Signs are counted likewise. A percentage is null where the mean size is within the margin. Agreement between methods doesn't show that they're right.", "quantities": [{"quantity": "heaped less flat, for the whole cluster (positive if flat is lower), in eV", "methods_and_checks": ["Slab DFT in our DFT code, on the lowest flat and heaped clusters that a search with learned potentials and DFT found. Each semilocal method relaxed those, and any hybrid's or VASP's values are single points. A positive binding is a gain. One that breaks or much stretches a bond of the slab counts as reacted, and is used only where no other was found, or where most clusters react. A cluster is heaped if an atom sits on top of others, or stands over 1.2 Å above one and clearly further from the slab, so an upright one counts. Any other is called flat, and can be tilted, puckered or even three-dimensional. Either may be a saddle. This method missed our own marks against measurements. In r²SCAN+rVV10, dimers' binding on metals had a median error of 47% (0.09 eV; always guessing the measured median gives 34%), too strong in 6 of 14, with the right sign in 10 of 11 changes over 0.1 eV. Lone atoms' binding, nearly all on metals, had a median error of 26% (0.53 eV; always guessing the measured median gives 15%), too strong in 21 of 26, with the right sign in 48 of 62 changes over 0.1 eV. Whether the flat cluster of six is the lower gave the observed wetting in 50 of 59 pairs, and wrongly said 'wets' in 9 and 'does not wet' in 0, while guessing that metals alone are wetted gets 50. No nitride, silica or passivated face was among these. The search can miss a form's lowest cluster, and the slab, its mesh or a sheet's cell can be too small. A search of twice the effort from another seed, on 25 random pairs whose surface mostly stays intact, ended over 0.1 eV lower for 8 of 129 structures and as much higher for 1 (by at most 1.2 eV, or 11% of that one's binding against free atoms). It found 6 forms that the first hadn't, and missed 3. With a denser mesh (and a metal one layer thicker) or a wider sheet, the binding per atom of 12 clusters of four against free atoms moved by at most 0.09 eV (2%). Heaped less flat moved by at most 0.11 eV (10% of its mean size), but for one case whose new search missed the lowest heap, by 2.0 eV."], "members": [{"member": "2 atoms", "note": "Its own record lists doubts.", "r²SCAN+rVV10": -0.19, "PBEsol": 0.03, "rev-vdW-DF2": -0.15, "HSE06+D3(BJ)": -0.11}, {"member": "3 atoms", "note": "Its own record lists doubts.", "r²SCAN+rVV10": -0.62, "PBEsol": -0.57}, {"member": "4 atoms", "note": "Its own record lists doubts.", "r²SCAN+rVV10": -1.07, "PBEsol": -1.49, "rev-vdW-DF2": -1.38, "HSE06+D3(BJ)": -0.25}, {"member": "5 atoms", "note": "Its own record lists doubts.", "r²SCAN+rVV10": -1.59, "PBEsol": -1.43, "rev-vdW-DF2": -1.64}, {"member": "6 atoms", "note": "Its flat form's atoms differ in height by 1.1 Å, so that form isn't a level layer. Its own record lists doubts.", "r²SCAN+rVV10": -1.01, "HSE06+D3(BJ)": -0.35}], "agreement": {"margin": 0.05, "all methods": {"on_each_member's_sign": {"agree": 4, "disagree": 0, "too_close_to_tell": 1}, "on_each_pair's_order": {"agree": 6, "disagree": 2}}, "PBEsol against r²SCAN+rVV10": {"on_each_member's_sign": {"agree": 3, "disagree": 0, "too_close_to_tell": 1}, "on_each_pair's_order": {"agree": 5, "disagree": 1}, "mean_difference": 0.0025, "mean_absolute_difference_as_percent_of_the_mean_size": 24.5, "mean_absolute_difference_in_changes_between_members_as_percent_of_their_mean_size": 43.7}, "rev-vdW-DF2 against r²SCAN+rVV10": {"on_each_member's_sign": {"agree": 3, "disagree": 0}, "on_each_pair's_order": {"agree": 3, "disagree": 0}, "mean_difference": -0.107, "mean_absolute_difference_as_percent_of_the_mean_size": 14.0, "mean_absolute_difference_in_changes_between_members_as_percent_of_their_mean_size": 25.0}, "HSE06+D3(BJ) against r²SCAN+rVV10": {"on_each_member's_sign": {"agree": 3, "disagree": 0}, "on_each_pair's_order": {"agree": 2, "disagree": 1}, "mean_difference": 0.52, "mean_absolute_difference_as_percent_of_the_mean_size": 68.7, "mean_absolute_difference_in_changes_between_members_as_percent_of_their_mean_size": 84.1}}}, {"quantity": "binding of the last atom, against a lone adatom, in eV", "methods_and_checks": ["Slab DFT in our DFT code, on the lowest flat and heaped clusters that a search with learned potentials and DFT found. Each semilocal method relaxed those, and any hybrid's or VASP's values are single points. A positive binding is a gain. One that breaks or much stretches a bond of the slab counts as reacted, and is used only where no other was found, or where most clusters react. A cluster is heaped if an atom sits on top of others, or stands over 1.2 Å above one and clearly further from the slab, so an upright one counts. Any other is called flat, and can be tilted, puckered or even three-dimensional. Either may be a saddle. This method missed our own marks against measurements. In r²SCAN+rVV10, dimers' binding on metals had a median error of 47% (0.09 eV; always guessing the measured median gives 34%), too strong in 6 of 14, with the right sign in 10 of 11 changes over 0.1 eV. Lone atoms' binding, nearly all on metals, had a median error of 26% (0.53 eV; always guessing the measured median gives 15%), too strong in 21 of 26, with the right sign in 48 of 62 changes over 0.1 eV. Whether the flat cluster of six is the lower gave the observed wetting in 50 of 59 pairs, and wrongly said 'wets' in 9 and 'does not wet' in 0, while guessing that metals alone are wetted gets 50. No nitride, silica or passivated face was among these. The search can miss a form's lowest cluster, and the slab, its mesh or a sheet's cell can be too small. A search of twice the effort from another seed, on 25 random pairs whose surface mostly stays intact, ended over 0.1 eV lower for 8 of 129 structures and as much higher for 1 (by at most 1.2 eV, or 11% of that one's binding against free atoms). It found 6 forms that the first hadn't, and missed 3. With a denser mesh (and a metal one layer thicker) or a wider sheet, the binding per atom of 12 clusters of four against free atoms moved by at most 0.09 eV (2%). Heaped less flat moved by at most 0.11 eV (10% of its mean size), but for one case whose new search missed the lowest heap, by 2.0 eV."], "members": [{"member": "2 atoms", "note": "Its own record lists doubts.", "r²SCAN+rVV10": 2.03, "PBEsol": 1.23, "rev-vdW-DF2": 1.4, "HSE06+D3(BJ)": 1.93}, {"member": "3 atoms", "note": "Its own record lists doubts.", "r²SCAN+rVV10": 2.41, "PBEsol": 2.38, "rev-vdW-DF2": 2.25}, {"member": "4 atoms", "note": "Its own record lists doubts.", "r²SCAN+rVV10": 2.49, "PBEsol": 2.64, "rev-vdW-DF2": 2.35}, {"member": "5 atoms", "note": "Its own record lists doubts.", "r²SCAN+rVV10": 2.55, "PBEsol": 1.88, "rev-vdW-DF2": 1.91}, {"member": "6 atoms", "note": "Its flat form's atoms differ in height by 1.1 Å, so that form isn't a level layer. Its own record lists doubts.", "r²SCAN+rVV10": 2.68, "PBEsol": 2.23, "rev-vdW-DF2": 2.16}], "agreement": {"margin": 0.05, "all methods": {"on_each_member's_sign": {"agree": 5, "disagree": 0}, "on_each_pair's_order": {"agree": 6, "disagree": 4}}, "PBEsol against r²SCAN+rVV10": {"on_each_member's_sign": {"agree": 5, "disagree": 0}, "on_each_pair's_order": {"agree": 6, "disagree": 4}, "mean_difference": -0.36, "mean_absolute_difference_as_percent_of_the_mean_size": 17.3, "mean_absolute_difference_in_changes_between_members_as_percent_of_their_mean_size": 176.4}, "rev-vdW-DF2 against r²SCAN+rVV10": {"on_each_member's_sign": {"agree": 5, "disagree": 0}, "on_each_pair's_order": {"agree": 6, "disagree": 4}, "mean_difference": -0.418, "mean_absolute_difference_as_percent_of_the_mean_size": 17.2, "mean_absolute_difference_in_changes_between_members_as_percent_of_their_mean_size": 102.1}}}, {"quantity": "energy per atom over the bulk metal, in eV", "methods_and_checks": ["Slab DFT in our DFT code, on the lowest flat and heaped clusters that a search with learned potentials and DFT found. Each semilocal method relaxed those, and any hybrid's or VASP's values are single points. A positive binding is a gain. One that breaks or much stretches a bond of the slab counts as reacted, and is used only where no other was found, or where most clusters react. A cluster is heaped if an atom sits on top of others, or stands over 1.2 Å above one and clearly further from the slab, so an upright one counts. Any other is called flat, and can be tilted, puckered or even three-dimensional. Either may be a saddle. This method missed our own marks against measurements. In r²SCAN+rVV10, dimers' binding on metals had a median error of 47% (0.09 eV; always guessing the measured median gives 34%), too strong in 6 of 14, with the right sign in 10 of 11 changes over 0.1 eV. Lone atoms' binding, nearly all on metals, had a median error of 26% (0.53 eV; always guessing the measured median gives 15%), too strong in 21 of 26, with the right sign in 48 of 62 changes over 0.1 eV. Whether the flat cluster of six is the lower gave the observed wetting in 50 of 59 pairs, and wrongly said 'wets' in 9 and 'does not wet' in 0, while guessing that metals alone are wetted gets 50. No nitride, silica or passivated face was among these. The search can miss a form's lowest cluster, and the slab, its mesh or a sheet's cell can be too small. A search of twice the effort from another seed, on 25 random pairs whose surface mostly stays intact, ended over 0.1 eV lower for 8 of 129 structures and as much higher for 1 (by at most 1.2 eV, or 11% of that one's binding against free atoms). It found 6 forms that the first hadn't, and missed 3. With a denser mesh (and a metal one layer thicker) or a wider sheet, the binding per atom of 12 clusters of four against free atoms moved by at most 0.09 eV (2%). Heaped less flat moved by at most 0.11 eV (10% of its mean size), but for one case whose new search missed the lowest heap, by 2.0 eV."], "members": [{"member": "2 atoms", "note": "Its own record lists doubts.", "r²SCAN+rVV10": 3.18, "PBEsol": 3.32, "rev-vdW-DF2": 3.04}, {"member": "3 atoms", "note": "Its own record lists doubts.", "r²SCAN+rVV10": 2.71, "PBEsol": 2.73, "rev-vdW-DF2": 2.52}, {"member": "4 atoms", "note": "Its own record lists doubts.", "r²SCAN+rVV10": 2.46, "PBEsol": 2.37, "rev-vdW-DF2": 2.24}, {"member": "5 atoms", "note": "Its own record lists doubts.", "r²SCAN+rVV10": 2.3, "PBEsol": 2.31, "rev-vdW-DF2": 2.16}, {"member": "6 atoms", "note": "Its flat form's atoms differ in height by 1.1 Å, so that form isn't a level layer. Its own record lists doubts.", "r²SCAN+rVV10": 2.17, "PBEsol": 2.2, "rev-vdW-DF2": 2.06}], "agreement": {"margin": 0.04, "all methods": {"on_each_member's_sign": {"agree": 5, "disagree": 0}, "on_each_pair's_order": {"agree": 10, "disagree": 0}}, "PBEsol against r²SCAN+rVV10": {"on_each_member's_sign": {"agree": 5, "disagree": 0}, "on_each_pair's_order": {"agree": 10, "disagree": 0}, "mean_difference": 0.022, "mean_absolute_difference_as_percent_of_the_mean_size": 2.3, "mean_absolute_difference_in_changes_between_members_as_percent_of_their_mean_size": 19.8}, "rev-vdW-DF2 against r²SCAN+rVV10": {"on_each_member's_sign": {"agree": 5, "disagree": 0}, "on_each_pair's_order": {"agree": 10, "disagree": 0}, "mean_difference": -0.16, "mean_absolute_difference_as_percent_of_the_mean_size": 6.2, "mean_absolute_difference_in_changes_between_members_as_percent_of_their_mean_size": 11.1}}}]}